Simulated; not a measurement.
{"formula": "Sc3CuSn3", "space_group": "C2/m", "property": "Bader charges", "method": {"name": "r²SCAN, with Bader's analysis of the density", "program": "our DFT code", "known_error": "In our tests on over 100 crystals, our DFT code's and VASP's mean charges of an element differed by 0.01 e in the median, and by about 0.3 e at most, in perchlorates, where our DFT code's match a calculation with all the electrons."}, "notes": ["Sites are numbered by element in the order of the structure's list, and are given only where an element's atoms differ by 0.05 e or more.", "A Bader charge is not an oxidation state: in a salt it's usually smaller, and in an alloy it also counts how the atoms share the space.", "Our own script averages the atoms' charges, and gives any maximum of the density on a bond between two like atoms of a non-metal or metalloid to those atoms.", "Electrons between the atoms, as in an electride, count as an atom's unless the density has a maximum there.", "The values leave out spin–orbit coupling."], "caution": "The crystal's structure or ground state is in some doubt; see the notes after the results.", "structure": {"cell": {"a": 10.665, "b": 4.265, "c": 14.117, "beta": 108.45}, "sites": [["Sc", "4i", 0.0291, 0, 0.3843], ["Sc", "4i", 0.0932, 0, 0.9212], ["Sc", "4i", 0.2288, 0, 0.2301], ["Cu", "4i", 0.2744, 0, 0.6165], ["Sn", "4i", 0.3542, 0, 0.4514], ["Sn", "4i", 0.365, 0, 0.9237], ["Sn", "4i", 0.4907, 0, 0.7661]], "relaxed_in": "r²SCAN", "starting_structure": "a guess, made by putting other elements into a known structure and scaling its cell"}, "values": {"mean_charges_e": {"Sc": 1.46, "Cu": -0.69, "Sn": -1.23}, "charges_of_unlike_sites_e": {"Sn1": -0.82, "Sn2": -1.48, "Sn3": -1.4}, "mean_basin_volumes_Å3": {"Sc": 13.0, "Cu": 18.3, "Sn": 31.7}}, "ground_state": {"method": "r²SCAN", "program": "our DFT code", "energy_above_hull_meV_per_atom": 83, "magnetic_order": "ferromagnetic", "kind_of_order_is_decided_in_this_method": false}, "notes_on_the_results": {"notes": ["The remaining notes are on the crystal's structure and ground state.", "The magnetic order is undecided, since the lowest states are too close to rank with confidence. DFT often gives a metal weak moments that the real one lacks, so this one's may not be real."]}, "run_times": {"this_property": ["Our DFT code, r²SCAN single point with Bader charges (14 atoms, 288 k-points, spin-polarised): 45 s on 16 vCPUs (AMD EPYC)."]}}